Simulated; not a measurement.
{"property": "energy of a planar fault", "host": "Cu3Au", "host_structure": "L1₂", "fault": "coherent twin boundary on (1 1 1)", "condition": "+3% of normal strain", "series": ["The coherent twin boundary on (1 1 1) in L1₂ Cu3Au, by normal strain"], "definition": "The energy is the excess over the perfect crystal, for each unit of the fault's area. The crystal is mirrored across the boundary. The strain lies along the normal, with the plane's lattice held, and the crystal free to shear. Every functional's energy is at r²SCAN's constant normal stress, and counts the work done against that, which is most of the strain's effect, so their agreement on it says little.", "method": "r²SCAN in our DFT code, with plane waves and PAW, in a periodic cell of 64 atoms with no vacuum, and two boundaries in its 36 Å. Its structure was searched for in the unstrained neutral crystal. The learned potential PET-MAD relaxed 4 shaken starts, and 4 in cells doubled in the plane. r²SCAN relaxed the ideal structure, the potential's lowest and a shake of the best, with the atoms and the cell's third vector free. No atom was added or removed. The best was then shaken and relaxed again with the normal strain, so a quite different form that this favours would be missed. The plane waves faded out smoothly about a cutoff of 450 eV, with Gaussian smearing of 0.2 eV, and energies are taken to zero width. It was relaxed on 8×8×1 k-points, and its energy is on 15×15×3. Our DFT code's search for lower electronic states ran on each final structure, on the coarser mesh, and included magnetic ones. PBEsol, RPBE and LDA repeated it as single points on r²SCAN's structures, at 360, 360 and 360 eV. The structures were scaled by 0.994 for PBEsol, 1.024 for RPBE and 0.983 for LDA, which brings the pure host to that functional's own volume. As one of a random few per cent, r²SCAN's single points were repeated in VASP 6.6.1, at 520 eV and from our DFT code's moments, on the coarser mesh and with our DFT code's change to the finer one added. There is no spin–orbit coupling, and no vibration or temperature. Neighbours are listed out to 3.22 Å, or to 1.22 times the nearest one's distance if that is more.", "known_errors": "Boundaries of this sort haven't been checked against measurements. Cells half as long again moved 14 faults' energies by 1.2 mJ/m² (0.5%) on average, and at most by 9 (2.5%). A search with about three times the starts changed none of 19 boundaries drawn at random. A metal's expansion is an estimate, corrected by the finer mesh's stress and a guessed stiffness, and can differ by 0.05 Å from its relaxed structure's. The effect of strain or of carriers hasn't been checked against measurements.", "fault_energy_mJ_per_m2": {"r2SCAN": 20.5, "PBEsol": 25.5, "RPBE": 11.6, "LDA": 30.4, "r2SCAN in VASP": 16.1}, "agreement": "The methods agree on the sign. They span 18.8, or 90% of their mean size.", "at_the_fault_r2SCAN": {"energy_for_each_cell_of_the_plane_meV": 30.9, "area_of_that_cell_ang2": 24.15, "on_the_coarser_mesh_mJ_per_m2": -22.9, "expansion_along_the_normal_ang": 0.02, "nearest_inequivalent_atoms": [{"element": "Au", "height_ang": -4.45, "neighbours_ang": "6 Cu at 2.640, 6 Cu at 2.696", "bader_charge_e": -0.58}, {"element": "Cu", "height_ang": -4.45, "neighbours_ang": "2 Cu at 2.634, 2 Au at 2.640, 2 Cu at 2.646, 2 Au at 2.696, 4 Cu at 2.697", "bader_charge_e": 0.19}, {"element": "Au", "height_ang": -2.23, "neighbours_ang": "6 Cu at 2.640, 3 Cu at 2.694, 3 Cu at 2.723", "bader_charge_e": -0.57}, {"element": "Cu", "height_ang": -2.23, "neighbours_ang": "2 Cu at 2.636, 2 Au at 2.640, 2 Cu at 2.645, 2 Cu at 2.686, 2 Cu at 2.697, 2 Au at 2.699", "bader_charge_e": 0.2}, {"element": "Cu", "height_ang": 0.0, "neighbours_ang": "2 Cu at 2.575, 2 Au at 2.641, 4 Cu at 2.686, 2 Cu at 2.705, 2 Au at 2.723", "bader_charge_e": 0.18}, {"element": "Au", "height_ang": 0.0, "neighbours_ang": "6 Cu at 2.641, 6 Cu at 2.699", "bader_charge_e": -0.57}]}, "perfect_crystal_r2SCAN": {"space_group": "Pm-3m (221)", "unstrained_cell_to_which_the_indices_refer": {"a_ang": 3.734, "b_ang": 3.734, "c_ang": 3.734, "alpha": 90.0, "beta": 90.0, "gamma": 90.0}, "bulk_modulus_at_fixed_shape_and_sites_GPa": 161, "stress_xx_yy_zz_GPa_tension_positive": [2.9, 2.9, 6.8], "atoms": [{"element": "Cu", "neighbours_ang": "2 Au at 2.640, 4 Cu at 2.640, 2 Au at 2.693, 4 Cu at 2.693", "bader_charge_e": 0.19}, {"element": "Au", "neighbours_ang": "6 Cu at 2.640, 6 Cu at 2.693", "bader_charge_e": -0.57}]}, "structure_r2SCAN": {"space_group": "P6_3/mmc (194)", "cell_ang": [[5.281, 0.0, 0.0], [2.64, 4.573, 0.0], [0.0, 0.0, 35.602]], "atoms_ang": ["Au 5.279 3.052 -0.019", "Cu 1.319 0.766 -0.019", "Cu 2.639 3.052 -0.019", "Cu 3.959 0.766 -0.019", "Au 2.639 1.528 2.204", "Cu 6.598 3.814 2.208", "Cu 5.279 1.530 2.208", "Cu 3.960 3.814 2.208", "Au -0.001 0.004 4.428", "Cu 3.956 2.288 4.432", "Cu 2.639 0.007 4.432", "Cu 1.322 2.288 4.432", "Au 5.279 3.052 6.651", "Cu 1.316 0.764 6.657", "Cu 2.639 3.055 6.657", "Cu 3.961 0.764 6.657", "Cu 3.927 3.833 8.882", "Cu 5.279 1.491 8.882", "Cu 6.632 3.833 8.882", "Au 2.639 1.528 8.882", "Cu 3.961 0.764 11.107", "Cu 2.639 3.055 11.107", "Cu 1.316 0.764 11.107", "Au 5.279 3.052 11.113", "Cu 1.322 2.288 13.332", "Cu 2.639 0.007 13.332", "Cu 3.956 2.288 13.332", "Au -0.001 0.004 13.336", "Cu 3.960 3.814 15.556", "Cu 5.279 1.530 15.556", "Cu 6.598 3.814 15.556", "Au 2.639 1.528 15.560", "Cu 3.959 0.766 17.782", "Cu 2.639 3.052 17.782", "Cu 1.319 0.766 17.782", "Au 5.279 3.052 17.782", "Cu 1.317 2.291 20.009", "Cu 2.639 0.002 20.009", "Cu 3.960 2.291 20.009", "Au -0.001 0.004 20.005", "Cu 3.956 3.816 22.233", "Cu 5.279 1.525 22.233", "Cu 6.602 3.816 22.233", "Au 2.639 1.528 22.229", "Cu 3.957 0.767 24.457", "Cu 2.639 3.050 24.457", "Cu 1.321 0.767 24.457", "Au 5.279 3.052 24.452", "Cu 1.351 2.271 26.683", "Cu 2.639 0.041 26.683", "Cu 3.927 2.271 26.683", "Au -0.001 0.004 26.683", "Au 5.279 3.052 28.914", "Cu 1.321 0.767 28.908", "Cu 2.639 3.050 28.908", "Cu 3.957 0.767 28.908", "Au 2.639 1.528 31.137", "Cu 6.602 3.816 31.133", "Cu 5.279 1.525 31.133", "Cu 3.956 3.816 31.133", "Au -0.001 0.004 33.361", "Cu 3.960 2.291 33.357", "Cu 2.639 0.002 33.357", "Cu 1.317 2.291 33.357"]}, "run_times": ["r²SCAN relaxation of the perfect crystal, in our DFT code (4 atoms): 24 s on 8 vCPUs (AMD EPYC).", "a search of a boundary's structures on the learned potential PET-MAD (64 atoms): 56 s on 16 vCPUs (Intel Xeon).", "r²SCAN relaxation of a fault, with single points of it and of the perfect crystal, in our DFT code (64 atoms): 2,063 s on 16 vCPUs (Intel Xeon).", "r²SCAN relaxation of a fault under its strain or carriers, with single points of it and of the perfect crystal, in our DFT code (64 atoms): 1,907 s on 16 vCPUs (Intel Xeon).", "PBEsol search for the perfect crystal's volume, in our DFT code (4 atoms): 5 s on 8 vCPUs (AMD EPYC).", "PBEsol single points on r²SCAN's structures, in our DFT code (64 atoms): 623 s on 16 vCPUs (Intel Xeon).", "RPBE search for the perfect crystal's volume, in our DFT code (4 atoms): 9 s on 8 vCPUs (AMD EPYC).", "RPBE single points on r²SCAN's structures, in our DFT code (64 atoms): 361 s on 16 vCPUs (AMD EPYC).", "LDA search for the perfect crystal's volume, in our DFT code (4 atoms): 6 s on 8 vCPUs (AMD EPYC).", "LDA single points on r²SCAN's structures, in our DFT code (64 atoms): 395 s on 16 vCPUs (Intel Xeon)."]}